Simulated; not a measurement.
{"property": "nucleation of a metal on a surface: a small cluster, flat against heaped", "metal": "Ir", "atoms": 5, "substrate": "bare α-MoO₃(010)", "series": ["Ir clusters on bare α-MoO₃(010), by the number of atoms", "Clusters of 5 atoms on bare α-MoO₃(010), by the metal", "Clusters of 5 Ir atoms, by the substrate"], "slab": "The slab was cut from the bulk crystal, with one double layer of octahedra, of which the lower Mo and two in three of their O are held. Its cell has 72 atoms. The face's indices are those of the setting Pbnm. The slab is one sheet. A metal can give electrons to this oxide's low empty band. Its energies would then depend more on the cell, the k-mesh and any self-trapping, which weren't tested here.", "method": "Plane-wave PAW DFT, with a dipole correction, a 2×2 k-mesh shifted off Γ and 0.03 eV of Gaussian smearing, from which the energies are extrapolated to none. r²SCAN+rVV10 (cutoff 570 eV) chose the structures. PBEsol (510 eV) and rev-vdW-DF2 (510 eV) relaxed those again wherever they give a value, with no wider search. All are on r²SCAN+rVV10's lattice. In the DFT code each final energy had a search for lower electronic states with collinear spins, which doesn't try every magnetic order. There is no spin–orbit, zero-point or thermal term, and no vibrations were calculated. The free atom is in each method's lowest state, which needn't be the real atom's.", "search": "The learned potentials PET-MAD-S v1.6.0 and PET-OMat-S v1.0.0 (with D3) and a third one relaxed 570 random, grown and altered starts, and any that split or came within 4.3 Å of its periodic image was dropped. r²SCAN+rVV10 at 450 eV on a 1×1 k-mesh shifted off Γ began to relax 27 of their low structures, and went on with 8, of which 2 had the full settings. A potential also chose some of the relaxations' steps, but every structure here ends on DFT's own forces (at most 0.06 eV/Å, or 0.08 in the other relaxed methods).", "definitions": "A cluster is heaped if an atom sits on top of others, or stands over 1.2 Å above one and clearly further from the slab, so an upright one counts. Any other is called flat, and can be tilted, puckered or even three-dimensional. Either may be a saddle. One under which a bond of the slab has parted counts apart, as reacted. Reactions, alloying and defects weren't searched for. But for their difference, the energies are of the lower of flat and heaped, and a positive binding is a gain.", "known_errors": "This method missed our own marks against measurements. In r²SCAN+rVV10, dimers' binding on metals had a median error of 47% (0.09 eV; always guessing the measured median gives 34%), too strong in 6 of 14, with the right sign in 10 of 11 changes over 0.1 eV. Lone atoms' binding, nearly all on metals, had a median error of 26% (0.53 eV; always guessing the measured median gives 15%), too strong in 21 of 26, with the right sign in 48 of 62 changes over 0.1 eV. Whether the flat cluster of six is the lower gave the observed wetting in 50 of 59 pairs, and wrongly said 'wets' in 9 and 'does not wet' in 0, while guessing that metals alone are wetted gets 50. No nitride, silica or passivated face was among these. A search of twice the effort from another seed, on 25 random pairs of this sort, ended over 0.1 eV lower for 8 of 129 structures and as much higher for 1 (by at most 1.2 eV, or 11% of that one's binding against free atoms). It found 6 forms that the first hadn't, and missed 3. With a denser mesh (and a metal one layer thicker) or a wider sheet, the binding per atom of 12 clusters of four against free atoms moved by at most 0.09 eV (2%). Heaped less flat moved by at most 0.11 eV (10% of its mean size), but for one case whose new search missed the lowest heap, by 2.0 eV.", "doubts": ["Some of these results are doubtful; see the notes after them."], "note": "Its flat form's atoms differ in height by 0.9 Å, so that form isn't a level layer.", "energies_eV": {"heaped less flat, for the whole cluster (positive if flat is lower)": {"r²SCAN+rVV10": -0.79, "PBEsol": -0.66, "rev-vdW-DF2": -0.84}, "binding per atom, against lone adatoms": {"r²SCAN+rVV10": 0.74, "PBEsol": 0.79, "rev-vdW-DF2": 0.76}, "binding of the last atom, against a lone adatom": {"r²SCAN+rVV10": 1.74, "PBEsol": 1.41, "rev-vdW-DF2": 1.47}, "energy per atom over the bulk metal": {"r²SCAN+rVV10": 2.54, "PBEsol": 2.5, "rev-vdW-DF2": 2.41}, "binding per atom, against free atoms": {"r²SCAN+rVV10": 5.04, "PBEsol": 5.88, "rev-vdW-DF2": 5.3}, "binding against two clusters, of 3 and 2 atoms": {"r²SCAN+rVV10": 1.81, "PBEsol": 1.54, "rev-vdW-DF2": 1.63}}, "agreement_on_the_sign": {"heaped less flat, for the whole cluster (positive if flat is lower)": "all 3 methods agree", "binding per atom, against lone adatoms": "all 3 methods agree"}, "structures_in_r²SCAN+rVV10": {"surface_cell_ang": [[11.04, 0.0], [0.0, 11.71]], "flat": {"shape": "planar", "raised_atoms": 0, "distances_between_neighbours_ang": [2.35, 2.41, 2.44, 2.51, 2.56, 2.61, 2.68], "each_atom's_nearest_in_the_slab_ang": ["O 1.93", "O 2.05, O 2.06", "O 2.01", "O 1.91, O 2.00", "O 2.01, O 2.12"], "heights_over_the_clean_slab's_highest_atom_but_H_ang": [1.18, 0.53, 0.64, 0.28, 0.4], "largest_move_of_a_slab_atom_but_H_ang": 0.93, "bader_charge_e": 1.93, "atoms'_Hirshfeld_moments_muB": [1.0, 0.1, 0.3, 0.0, 0.2], "moment_of_the_cell_muB": 3.0, "highest_filled_and_lowest_empty_level_on_the_mesh_from_the_vacuum_eV": [-5.69, -5.49], "binding_within_the_cluster_lifted_off_and_frozen_eV": 16.38, "binding_of_that_frozen_cluster_to_the_slab_eV": 8.03, "distance_to_its_periodic_image_ang": 6.6, "atoms_from_its_middle_ang": ["Ir -2.45 0.47 0.58", "Ir -1.01 -1.61 -0.08", "Ir -0.17 0.68 0.03", "Ir 2.16 1.53 -0.33", "Ir 1.48 -1.06 -0.21"], "nearest_slab_atoms_ang": ["O 4.06 1.42 -0.49", "O -3.55 1.57 -0.56", "O 0.44 2.55 -0.33", "O 0.58 -2.83 -0.54", "O -2.87 -2.27 -0.65", "O 3.37 -1.97 -0.55", "Mo 3.77 1.73 -2.31", "Mo 0.20 -2.00 -2.33", "Mo 0.25 1.90 -2.22", "O 1.97 1.60 -3.04", "O 0.16 -0.29 -2.74", "O -1.64 -2.35 -2.95", "O 2.02 -2.36 -2.92", "Mo 3.81 -2.08 -2.24", "O -1.62 1.62 -2.74", "O -3.46 -0.35 -2.44", "O 3.85 3.48 -2.41", "Mo -3.44 -2.09 -2.32", "O 3.83 -0.32 -2.58", "Mo -3.51 1.84 -2.33"]}, "heaped": {"shape": "three-dimensional", "raised_atoms": 1, "distances_between_neighbours_ang": [2.36, 2.36, 2.48, 2.49, 2.5, 2.5, 2.51, 2.51], "each_atom's_nearest_in_the_slab_ang": ["O 1.89", "O 1.86", "O 1.86", "O 1.89", "O 4.25"], "heights_over_the_clean_slab's_highest_atom_but_H_ang": [0.84, 0.69, 0.69, 0.84, 2.58], "largest_move_of_a_slab_atom_but_H_ang": 0.85, "bader_charge_e": 1.47, "atoms'_Hirshfeld_moments_muB": [0.4, 0.1, 0.1, 0.4, 0.0], "moment_of_the_cell_muB": 1.0, "highest_filled_and_lowest_empty_level_on_the_mesh_from_the_vacuum_eV": [-5.1, -4.91], "binding_within_the_cluster_lifted_off_and_frozen_eV": 17.72, "binding_of_that_frozen_cluster_to_the_slab_eV": 7.48, "distance_to_its_periodic_image_ang": 8.5, "atoms_from_its_middle_ang": ["Ir 1.24 -1.20 -0.29", "Ir 1.25 1.15 -0.44", "Ir -1.25 1.15 -0.44", "Ir -1.24 -1.20 -0.29", "Ir 0.00 0.10 1.45"], "nearest_slab_atoms_ang": ["O -2.66 2.12 -1.17", "O 2.66 2.12 -1.17", "O -2.68 -2.05 -1.18", "O 2.68 -2.05 -1.18", "Mo -1.87 -1.82 -2.83", "Mo 1.86 2.10 -2.88", "Mo -1.85 2.10 -2.88", "Mo 1.87 -1.82 -2.83", "O 1.96 -0.09 -3.05", "O -1.96 -0.09 -3.06", "O 0.00 1.71 -3.35", "O 0.00 -2.07 -3.28"]}}, "lone_adatom": {"binding_against_the_free_atom_eV": {"r²SCAN+rVV10": 4.3, "PBEsol": 5.09, "rev-vdW-DF2": 4.54}, "in_r²SCAN+rVV10": {"each_atom's_nearest_in_the_slab_ang": ["O 1.91, O 1.91"], "heights_over_the_clean_slab's_highest_atom_but_H_ang": [0.17], "largest_move_of_a_slab_atom_but_H_ang": 0.28, "bader_charge_e": 0.61, "atoms'_Hirshfeld_moments_muB": [0.7], "moment_of_the_cell_muB": 1.0, "highest_filled_and_lowest_empty_level_on_the_mesh_from_the_vacuum_eV": [-7.14, -6.15]}}, "free_atom's_unpaired_electrons": {"r²SCAN+rVV10": 3.0, "PBEsol": 3.0, "rev-vdW-DF2": 3.0, "HSE06+D3(BJ)": 3.0}, "bulk_metal_cohesive_energy_eV": {"r²SCAN+rVV10": 7.58, "PBEsol": 8.38, "rev-vdW-DF2": 7.71}, "clean_slab_in_r²SCAN+rVV10": {"band_edges_from_the_vacuum_on_a_2x2_mesh_through_Gamma_eV": [-8.91, -6.58]}, "other_runs": "Those of the lone adatom, the clean slab and the other references are in this pair's record of two atoms, and each smaller cluster's in its own.", "notes_on_the_results": {"doubts": ["An atom of the heaped cluster of 4 lies 0.7 Å below the slab's highest atom but H, and so in the surface or a hollow of it.", "With 4 Ir a reacted structure lies lower in r²SCAN+rVV10, so the intact ones that the energies use are only metastable.", "The program questioned the state or energy of the lone adatom in HSE06+D3(BJ) (dispersion_reference_change), the flat cluster of 4 in HSE06+D3(BJ) (dispersion_reference_change), the heaped cluster of 4 in HSE06+D3(BJ) (dispersion_reference_change) and the clean slab in HSE06+D3(BJ) (dispersion_reference_change)."]}, "run_times": ["relaxations with a learned potential, and not DFT, 5 runs (77 atoms): 2 to 25 s each on one shared H100.", "search for a cluster's structures on the learned potential PET-MAD-S v1.6.0 (77 atoms): 733 s on 8 vCPUs (AMD EPYC).", "search for a cluster's structures on the learned potential PET-OMat-S v1.0.0 (77 atoms): 1,017 s on 8 vCPUs (AMD EPYC).", "r²SCAN+rVV10 points of a first look at a cluster, in the DFT code, 10 runs (77 atoms): 184 to 401 s each on 8 vCPUs (AMD EPYC, AMD EPYC 9755, Intel Xeon).", "r²SCAN+rVV10 points of a first look at a cluster (first steps chosen on PET-MAD-S v1.6.0, corrected to them), in the DFT code, 7 runs (77 atoms): 168 to 818 s each on 8 vCPUs (AMD EPYC, AMD EPYC 9755, Intel Xeon).", "r²SCAN+rVV10 points of a first look at a cluster (first steps chosen on PET-OMat-S v1.0.0, corrected to them), in the DFT code, 10 runs (77 atoms): 184 to 611 s each on 8 vCPUs (AMD EPYC, AMD EPYC 9755, Intel Xeon).", "r²SCAN+rVV10 points that relax a cluster (first steps chosen on PET-OMat-S v1.0.0, corrected to them), in the DFT code, 5 runs (77 atoms): 521 to 1,242 s each on 8 vCPUs (AMD EPYC, AMD EPYC 9755, Intel Xeon).", "r²SCAN+rVV10 points that relax a cluster (first steps chosen on PET-MAD-S v1.6.0, corrected to them), in the DFT code, 2 runs (77 atoms): 533 to 1,020 s each on 8 vCPUs (AMD EPYC, Intel Xeon).", "r²SCAN+rVV10 points that relax a cluster, in the DFT code (77 atoms): 504 s on 8 vCPUs (Intel Xeon).", "r²SCAN+rVV10 points that relax a cluster, with the search for lower states (first steps chosen on PET-OMat-S v1.0.0, corrected to them), in the DFT code, 2 runs (77 atoms): 1,004 to 1,476 s each on 16 vCPUs (Intel Xeon, Intel Xeon 6975P-C).", "PBEsol points that relax a cluster, with the search for lower states (first steps chosen on PET-OMat-S v1.0.0, corrected to them), in the DFT code, 2 runs (77 atoms): 257 to 1,226 s each on 16 vCPUs (AMD EPYC, AMD EPYC 9755).", "rev-vdW-DF2 points that relax a cluster, with the search for lower states (first steps chosen on PET-OMat-S v1.0.0, corrected to them), in the DFT code, 2 runs (77 atoms): 496 to 866 s each on 16 vCPUs (Intel Xeon).", "r²SCAN+rVV10 single points of a cluster lifted off its slab, with the search for lower states, in the DFT code, 2 runs (5 atoms): 1,145 to 2,390 s each on 8 vCPUs (Intel Xeon)."]}